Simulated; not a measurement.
{"formula": "Sc4Mg3In", "space_group": "I4/mmm", "property": "Bader charges", "method": {"name": "r²SCAN, with Bader's analysis of the density", "program": "our DFT code", "known_error": "In our tests on over 100 crystals, our DFT code's and VASP's mean charges of an element differed by 0.01 e in the median, and by about 0.3 e at most, in perchlorates, where our DFT code's match a calculation with all the electrons."}, "notes": ["Sites are numbered by element in the order of the structure's list, and are given only where an element's atoms differ by 0.05 e or more.", "A Bader charge is not an oxidation state: in a salt it's usually smaller, and in an alloy it also counts how the atoms share the space.", "Our own script averages the atoms' charges, and gives any maximum of the density on a bond between two like atoms of a non-metal or metalloid to those atoms.", "Electrons between the atoms, as in an electride, count as an atom's unless the density has a maximum there."], "caution": "The crystal's structure or ground state is in some doubt; see the notes after the results.", "values": {"mean_charges_e": {"Sc": 1.06, "Mg": -0.5, "In": -2.72}, "charges_of_unlike_sites_e": {"Mg1": -0.39, "Mg2": -0.55}, "mean_basin_volumes_Å3": {"Sc": 16.6, "Mg": 23.8, "In": 44.6}}, "structure": {"cell": {"a": 4.999, "c": 14.58}, "sites": [["Sc", "8g", 0, 0.5, 0.1267], ["Mg", "2a", 0, 0, 0], ["Mg", "4e", 0, 0, 0.2478], ["In", "2b", 0, 0, 0.5]], "relaxed_in": "r²SCAN", "starting_structure": "a guess, made by putting other elements into another crystal's structure, and relaxing or resizing it with learned potentials"}, "ground_state": {"method": "r²SCAN", "program": "our DFT code", "energy_above_hull_meV_per_atom": 4, "magnetic_order": "antiferromagnetic"}, "notes_on_the_results": {"notes": ["The remaining notes are on the crystal's structure and ground state.", "DFT often gives a metal weak moments that the real one lacks, so this one's may not be real."]}, "run_times": {"this_property": ["Our DFT code, r²SCAN single point with Bader charges (8 atoms, 512 k-points, spin-polarised): 98 s on 4 vCPUs (AMD EPYC)."]}}